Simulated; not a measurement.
{"material": "P2₁/m HfSe₃(001) on Pm-3m LaAlO₃(110)", "family": "junctions of semiconductors and insulators", "design": {"substrate": "LaAlO3 Pm-3m", "film": "HfSe3", "fit": 1}, "method": "One abrupt interface between two stoichiometric slabs in vacuum, at 0 K, with the film strained to the substrate. Indices are on the axes of each space group's standard setting. Each crystal was relaxed beforehand in r²SCAN+rVV10 in VASP. The learned potential PET-MAD ranked its faces and endings, and with D3 chose the arrangement, and but for magnetic metals and some other magnets set the film's thinning and inner displacements and each slab's far face, which DFT holds as they are. r²SCAN+rVV10 in our DFT code (PAW, 480 eV, dipole correction) relaxed up to 6 Å on each side of the interface, and the same atoms of each slab alone, for up to three pairs of endings. The values are those of the pair with the highest work of separation less the cost of its two cuts, which is the potential's less what the bare slabs gain in DFT. Band edges are those of the unstrained bulk crystals in HSE06, plus any spin–orbit shift from r²SCAN in VASP, lined up by the atoms' potentials in each slab's middle, and followed to the interface along any field there.", "check_against_measurements": {"summary": "The valence offsets were compared with published measurements on 103 pairs, whatever face was measured, and the conduction offsets on 40, many of them derived from measured gaps. They were 0.91 and 0.93 eV off (root mean square). Half of the valence offsets were within 0.38 eV, but 19 missed by over 1 eV, and the worst by 3.9 eV. Sorted afterwards, those with a face that is said to be made neutral by a partly filled plane, or with a warning of a field, did no better than predicting no change, and those with a gap of over 6 eV were about 1.2 eV off. The work and the dipole are unchecked. About a fifth of the library was added after this comparison: most of its magnets, ordered alloys and semimetals, every crystal of over 24 atoms, and those with Pr, Nd or a noble gas.", "properties": {"valence offset": {"bar": "missed, with a mean error in a change of 0.92 eV, against a bar of 0.35 and 1.76 for predicting no change", "least_change_taken_as_resolved": "0.95 eV"}, "conduction offset": {"bar": "missed, with a mean error in a change of 0.70 eV, against a bar of 0.35 and 1.42 for predicting no change", "least_change_taken_as_resolved": "0.95 eV"}}}, "warnings": ["Nothing tests how far the two crystals would react in time, or whether this interface could be grown. Other faces, endings or oxygen contents can give very different values."], "caution": "Some of these results are doubtful; see the notes after them.", "substrate": {"formula": "LaAlO3", "space_group": "Pm-3m", "lattice_lengths_A": [3.775, 3.775, 3.775], "face": "(110)", "cells_in_the_ending": 1, "outer_planes_before_relaxing": "O, LaAlO at 1.3 Å, O₂ at 2.7 Å (the cut goes through a plane of O₂, and leaves it partly filled, with O)", "on_the_relaxed_bare_face": "each element's outermost atom lies at a depth of 0.0 Å for O, 0.9 Å for La and 1.1 Å for Al", "hse06_gap_eV": 4.87, "r2scan_rvv10_gap_without_spin_orbit_coupling_eV": 4.0, "spin_orbit_coupling_included": true, "bare_ionisation_energy_eV": 7.39, "bare_electron_affinity_eV": 2.52}, "film": {"formula": "HfSe3", "space_group": "P2_1/m", "lattice_lengths_A": [5.377, 3.723, 9.495], "face": "(001)", "cells_in_the_ending": 1, "outer_planes_before_relaxing": "Se₂, Hf at 1.6 Å, Se at 2.6 Å", "on_the_relaxed_bare_face": "each element's outermost atom lies at a depth of 0.0 Å for Se and 1.6 Å for Hf", "note": "The lattice lengths are the unstrained crystal's, and the bare levels the strained film's.", "hse06_gap_eV": 0.83, "r2scan_rvv10_gap_without_spin_orbit_coupling_eV": 0.45, "spin_orbit_coupling_included": true, "bare_ionisation_energy_eV": 5.68, "bare_electron_affinity_eV": 4.85}, "fit": "1 cell of HfSe₃(001) on 1 of LaAlO₃(110), with [010] along [001], in 20.2 Å² and 59 atoms; the film is strained by +1.4% and −0.7% in the plane and −0.1% along its normal", "values": {"valence_offset_eV": 1.34, "conduction_offset_eV": -2.7, "work_of_separation_J_per_m2": 0.45, "shortest_distance_across_A": 3.32, "interface_dipole_eV": -0.37, "alignment": "straddling (type I), with the lower conduction edge in HfSe₃ and the higher valence edge in HfSe₃"}, "standard_errors": {}, "definitions": {"valence_offset_eV": "The film's valence edge less the substrate's.", "conduction_offset_eV": "The film's conduction edge less the substrate's.", "work_of_separation_J_per_m2": "The energy to part the interface into two relaxed slabs, with the film still strained.", "shortest_distance_across_A": "The shortest distance between an atom of the substrate and one of the film.", "interface_dipole_eV": "How far joining raises the film's levels against the substrate's, from where a common vacuum level puts them."}, "search": ["the learned potential PET-MAD, with D3's dispersion, relaxed 32 placings, and has a work of separation of 0.63 J/m² for this one", "LaAlO₃ ends, before relaxing and in one cell of its face, in O, LaAlO at 1.3 Å, O₂ at 2.7 Å (the cut goes through a plane of O₂, and leaves it partly filled, with O)", "HfSe₃ ends, before relaxing and in one cell of its face, in Se₂, Hf at 1.6 Å, Se at 2.6 Å"], "other_endings": [], "bonding": "shortest distance across 3.32 Å (Se–O, the film's atom first); contacts within 1.17 times their covalent radii and 0.7 Å of both atoms' shortest: Se–La 5.0 per nm² at 3.45 Å", "structure": {"cell_A": [[3.775, 0.0, 0.0], [0.0, 5.338, 0.0], [0.0, 0.0, 60.48]], "symbols": "O La Al O O O La Al O O O La Al O O O La Al O O O La Al O O O La Al O O O La Al O O Se Se Hf Se Se Hf Se Se Se Se Hf Se Se Hf Se Se Se Se Hf Se Se Hf Se Se", "substrate_atoms": 35, "positions_from_the_learned_potential_A": [[1.89, 4.32, 7.53], [0.0, 5.28, 8.5], [1.89, 2.82, 8.61], [0.0, 2.53, 8.43], [1.89, 1.28, 9.74], [1.89, 3.9, 10.06], [3.77, 2.65, 11.24], [1.89, 0.0, 11.22], [0.0, 0.02, 11.22], [1.89, 4.06, 12.63], [1.89, 1.38, 12.51], [0.0, 0.0, 13.89], [1.89, 2.67, 13.89], [0.0, 2.67, 13.89], [1.89, 1.33, 15.23], [1.89, 4.0, 15.23], [0.0, 2.67, 16.56], [1.89, 0.0, 16.56], [0.0, 0.0, 16.56], [1.89, 4.0, 17.9], [1.89, 1.33, 17.9], [0.0, 0.0, 19.23], [1.89, 2.67, 19.23], [0.0, 2.67, 19.23], [1.89, 1.39, 20.62], [1.89, 4.08, 20.48], [3.77, 2.64, 21.88], [1.89, 5.34, 21.91], [0.0, 0.02, 21.89], [1.89, 3.87, 23.03], [1.89, 1.24, 23.4], [0.0, 5.27, 24.68], [1.89, 2.8, 24.48], [0.0, 2.56, 24.61], [1.89, 4.26, 25.58], [1.89, 3.06, 52.93], [1.91, 0.7, 52.95], [0.01, 1.88, 51.34], [0.01, 4.55, 50.35], [1.9, 1.87, 49.38], [1.9, 4.54, 48.39], [0.01, 0.37, 46.79], [0.02, 3.37, 46.78], [1.89, 1.82, 43.53], [1.91, 4.82, 43.54], [0.01, 0.65, 41.92], [0.01, 3.32, 40.94], [1.9, 0.65, 39.97], [1.9, 3.32, 38.98], [0.01, 4.49, 37.38], [0.02, 2.15, 37.37], [1.89, 0.6, 34.12], [1.91, 3.6, 34.13], [0.01, 4.77, 32.51], [0.01, 2.09, 31.52], [1.9, 4.77, 30.55], [1.9, 2.1, 29.57], [0.0, 3.33, 28.08], [0.03, 0.98, 27.86]], "relaxed_positions_A": [[1.89, 4.32, 7.53], [0.0, 5.28, 8.5], [1.89, 2.82, 8.61], [0.0, 2.53, 8.43], [1.89, 1.28, 9.74], [1.89, 3.9, 10.06], [3.77, 2.65, 11.24], [1.89, 0.0, 11.22], [0.0, 0.02, 11.22], [1.89, 4.06, 12.63], [1.89, 1.38, 12.51], [0.0, 0.0, 13.89], [1.89, 2.67, 13.89], [0.0, 2.67, 13.89], [1.89, 1.33, 15.23], [1.89, 4.0, 15.23], [0.0, 2.67, 16.56], [1.89, 0.0, 16.56], [0.0, 0.0, 16.56], [1.89, 4.0, 17.9], [1.89, 1.33, 17.9], [0.0, 0.0, 19.23], [1.89, 2.67, 19.23], [0.0, 2.67, 19.23], [1.89, 1.39, 20.63], [1.89, 4.07, 20.5], [3.77, 2.64, 21.89], [1.89, 5.34, 21.92], [0.0, 0.03, 21.92], [1.89, 3.88, 23.06], [1.89, 1.26, 23.42], [0.0, 5.29, 24.66], [1.89, 2.82, 24.51], [0.0, 2.54, 24.66], [1.89, 4.28, 25.61], [1.89, 3.07, 53.03], [1.9, 0.72, 53.05], [0.01, 1.89, 51.44], [0.01, 4.56, 50.44], [1.9, 1.89, 49.48], [1.9, 4.56, 48.49], [0.01, 0.39, 46.89], [0.01, 3.39, 46.88], [1.89, 1.84, 43.63], [1.91, 4.84, 43.63], [0.01, 0.67, 42.02], [0.01, 3.34, 41.04], [1.9, 0.67, 40.07], [1.9, 3.33, 39.08], [0.01, 4.5, 37.48], [0.01, 2.17, 37.47], [1.89, 0.62, 34.22], [1.91, 3.62, 34.22], [0.01, 4.78, 32.61], [0.01, 2.11, 31.62], [1.9, 4.79, 30.66], [1.9, 2.11, 29.66], [0.01, 3.35, 28.18], [0.01, 0.99, 27.95]], "largest_force_eV_per_A": 0.003}, "notes_on_the_results": {"warnings": ["LaAlO₃'s bare levels, and so the dipole, are those of its partly filled plane, and may be far from a real surface's. So may the line-up, where the crystals hardly bond."]}, "run_times": ["structure search with the learned potential PET-MAD and D3 (59 atoms): 94 s on 16 vCPUs (AMD EPYC).", "r²SCAN+rVV10 potentials and edges of a bulk crystal in our DFT code, 2 runs (5 to 8 atoms): 4 to 6 s each on 16 vCPUs (AMD EPYC).", "HSE06 band edges of a bulk crystal in our DFT code, 2 runs (5 to 8 atoms): 5 to 15 s each on 16 vCPUs (AMD EPYC).", "r²SCAN+rVV10 relaxation of a slab in our DFT code, 3 runs (24 to 59 atoms): 37 to 339 s each on 16 vCPUs (Intel Xeon).", "r²SCAN+rVV10 single point of a slab in our DFT code, 3 runs (24 to 59 atoms): 19 to 132 s each on 16 vCPUs (Intel Xeon)."]}